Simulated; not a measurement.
{"formula": "Fr2LuInI6", "space_group": "Fm-3m", "property": "band gap", "method": {"name": "HSE06, without phonons or spin–orbit coupling, but for the values that name the coupling", "program": "dft", "known_error": "In our tests on 31 oxides and halides of Zn, Cd, Ga, In, Ge, Sn or Sb, HSE06's gap was nearly always narrower than the measured one, by 0.55 eV on average."}, "notes": ["The change that spin–orbit coupling makes to the gap is from HSE06 made self-consistent with it.", "The remaining notes are on the crystal's structure and ground state.", "Nearly all the compounds of Fr from which the hull is built are copies of like elements' compounds, so a missing competing phase is likelier than usual."], "structure": {"cell": {"a": 12.407}, "sites": [["Fr", "8c", 0.25, 0.25, 0.25], ["Lu", "4a", 0, 0, 0], ["In", "4b", 0.5, 0.5, 0.5], ["I", "24e", 0.2377, 0, 0]], "relaxed_in": "r²SCAN+rVV10", "starting_structure": "a guess, made by putting other elements into another crystal's structure, with its cell estimated from like compounds, by learned potentials and a fit to DFT's volumes"}, "values": {"band_gap_eV": 3.02, "gap_type": "direct", "valence_top_at": "L", "conduction_bottom_at": "L", "least_direct_gap_eV": 3.02, "band_gap_with_spin_orbit_eV": 2.93, "least_direct_gap_with_spin_orbit_eV": 2.93}, "ground_state": {"method": "r²SCAN+rVV10", "program": "dft", "energy_above_hull_meV_per_atom": 43, "band_gap_eV": 2.62, "band_gap_with_spin_orbit_eV": 2.54, "magnetic_order": "none"}, "run_times": {"this_property": ["HSE06 single point with band energies (10 atoms, 3×3×3 k-mesh, bands at 3 k-points): 25 s on 32 vCPUs (Intel Xeon).", "HSE06 single point (10 atoms, 2×2×2 k-mesh): 11 s on 16 vCPUs (Intel Xeon).", "HSE06+SOC single point (10 atoms, 2×2×2 k-mesh): 3.5 min on 32 vCPUs (Intel Xeon).", "Together these used 2.1 vCPU-hours."]}}